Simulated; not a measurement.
{"formula": "Sr2Au5Ga4", "space_group": "Fmmm", "property": "orbital make-up of the electronic states", "method": {"name": "r²SCAN, with Löwdin's projections of the states", "program": "our DFT code", "known_error": "In our tests on 61 crystals, our DFT code and VASP agreed within 0.05 eV on a centre and 1 point on a share nine times in ten, but another choice of orbitals often changes a share by 10 to 60% of itself, and typically moves a centre by 0.1 eV, or by 0.3 for an early metal's d and 0.7 for a metal's p."}, "notes": ["Our DFT code projects the states on free atoms' orbitals, made orthogonal by Löwdin's method, and our own script averages over energy, so counts and shares are approximate.", "A shell's centre is the mean energy of the middle 80% of its filled states, over all its element's atoms, and its marks are the means around their 10% and 90% points. Its count includes its share of the bonds, so a formally empty shell has one too.", "Energies are from the Fermi level, and states are counted down to −12 eV, or −17 for Ga 4s and Ga 4p. A shell may have gaps between its marks, so its centre is a mean and needn't be a level. Weight in a distant band can pull a mark far out, and the centre too.", "Densities of states are of both spins, and are converged to about 5%, except beside narrow peaks and in dips. Those at the Fermi level are averaged over about 0.1 eV, so beside a steep edge they take in its tail.", "The rest of the states lies in shells that aren't named, such as most elements' outer s, or in no orbital, as between the atoms. Most metals' empty p shells aren't projected on, so their neighbours' counts and shares take in part of that weight.", "The empty d shell of Sr is projected on for the shares, and not for the counts.", "The d shell of Sr is wide enough to take in part of the neighbours' states, so its weight at the Fermi level can be too high.", "These states are calculated without spin–orbit coupling, which would split Au 5d."], "structure": {"cell": {"a": 6.116, "b": 10.245, "c": 15.305}, "sites": [["Sr", "8i", 0, 0, 0.3625], ["Au", "4a", 0, 0, 0], ["Au", "8e", 0.25, 0.25, 0], ["Au", "8f", 0.25, 0.25, 0.25], ["Ga", "16m", 0, 0.1552, 0.1303]], "relaxed_in": "r²SCAN", "starting_structure": "a guess, made by putting other elements into a known structure and scaling its cell"}, "values": {"filled_shells": {"Au 5d": {"electrons_per_atom": 9.6, "centre_eV": -5.08, "lower_mark_eV": -6.5, "upper_mark_eV": -3.7}, "Ga 4s": {"electrons_per_atom": 1.4, "centre_eV": -6.57, "lower_mark_eV": -9.4, "upper_mark_eV": -1.4}, "Ga 4p": {"electrons_per_atom": 2.5, "centre_eV": -3.35, "lower_mark_eV": -7.0, "upper_mark_eV": -0.5}}, "states_at_the_fermi_level_per_eV_per_atom": 0.39, "mean_states_per_eV_per_atom_in_ranges_from_the_fermi_level": {"−1.5 to 0 eV": 0.36, "−0.3 to 0 eV": 0.39, "0 to 0.3 eV": 0.36, "0 to 1.5 eV": 0.36}, "shares_at_the_fermi_level_percent": {"Ga 4p": 43, "Sr 4d": 24, "Au 5d": 10, "Ga 4s": 6, "the rest": 16}, "states_at_the_fermi_level_per_eV_per_atom_of_its_element": {"Sr 4d": 0.51, "Au 5d": 0.086, "Ga 4s": 0.068, "Ga 4p": 0.45}}, "ground_state": {"method": "r²SCAN", "program": "our DFT code", "energy_above_hull_meV_per_atom": 89, "magnetic_order": "none"}, "notes_on_the_results": {"notes": ["Within 1.5 eV of the Fermi level the density of states, per eV and atom and averaged over about 0.1 eV, is highest (0.44) at +0.55 eV. Within 1.5 eV of the Fermi level it is lowest (0.31) at −0.65 eV."]}, "run_times": {"this_property": ["Our DFT code, r²SCAN single point with density of states, 2 runs (11 atoms, 7×7×7 k-mesh, 13×13×13 k-mesh for the density of states): 98 s to 1.7 min each on 16 vCPUs (Intel Xeon).", "Of these, the runs added for the analysis of the shells (methods run: r²SCAN) used 27 vCPU-minutes.", "Of these, the runs added for the analysis of the Fermi level (methods run: r²SCAN) used 26 vCPU-minutes.", "A calculation may also rest on runs that weren't added for it."]}}